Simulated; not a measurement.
{"series": "Mo clusters on Ag(111)", "what_changes": "the number of atoms", "about": "These values are gathered from the members' own records, and the series may have further members that aren't given here. A pair of members is compared in the methods that have both. The methods disagree on it if two put it in opposite orders, each by more than any stated margin, and it's otherwise too close to tell if one is within that margin. Signs are counted likewise. A percentage is null where the mean size is within the margin. Agreement between methods doesn't show that they're right.", "quantities": [{"quantity": "binding of the last atom, against a lone adatom, in eV", "methods_and_checks": ["Slab DFT in our DFT code, on the lowest flat and heaped clusters that a search with learned potentials and DFT found. Each semilocal method relaxed those, and any hybrid's or VASP's values are single points. A positive binding is a gain. One that breaks or much stretches a bond of the slab counts as reacted, and is used only where no other was found, or where most clusters react. A cluster is heaped if an atom sits on top of others, or stands over 1.2 Å above one and clearly further from the slab, so an upright one counts. Any other is called flat, and can be tilted, puckered or even three-dimensional. Either may be a saddle. This method missed our own marks against measurements. In r²SCAN+rVV10, dimers' binding on metals had a median error of 47% (0.09 eV; always guessing the measured median gives 34%), too strong in 6 of 14, with the right sign in 10 of 11 changes over 0.1 eV. Lone atoms' binding, nearly all on metals, had a median error of 26% (0.53 eV; always guessing the measured median gives 15%), too strong in 21 of 26, with the right sign in 48 of 62 changes over 0.1 eV. Whether the flat cluster of six is the lower gave the observed wetting in 50 of 59 pairs, and wrongly said 'wets' in 9 and 'does not wet' in 0, while guessing that metals alone are wetted gets 50. No nitride, silica or passivated face was among these. The search can miss a form's lowest cluster, and the slab, its mesh or a sheet's cell can be too small. A search of twice the effort from another seed, on 25 random pairs whose surface mostly stays intact, ended over 0.1 eV lower for 8 of 129 structures and as much higher for 1 (by at most 1.2 eV, or 11% of that one's binding against free atoms). It found 6 forms that the first hadn't, and missed 3. With a denser mesh (and a metal one layer thicker) or a wider sheet, the binding per atom of 12 clusters of four against free atoms moved by at most 0.09 eV (2%). Heaped less flat moved by at most 0.11 eV (10% of its mean size), but for one case whose new search missed the lowest heap, by 2.0 eV."], "members": [{"member": "2 atoms", "r²SCAN+rVV10": 2.13, "RPBE": 2.88, "PBEsol": 3.75}, {"member": "3 atoms", "r²SCAN+rVV10": 1.73, "RPBE": 2.19, "PBEsol": 2.82}, {"member": "4 atoms", "note": "A reacted structure lies 0.9 eV lower in r²SCAN+rVV10. Its own record lists doubts.", "r²SCAN+rVV10": 2.24, "RPBE": 2.43, "PBEsol": 2.9}, {"member": "5 atoms", "note": "A reacted structure lies 1.3 eV lower in r²SCAN+rVV10. Its own record lists doubts.", "r²SCAN+rVV10": 1.83, "RPBE": 2.53, "PBEsol": 2.83}, {"member": "6 atoms", "note": "A reacted structure lies 0.4 eV lower in r²SCAN+rVV10. Its own record lists doubts.", "r²SCAN+rVV10": 2.34, "RPBE": 2.58, "PBEsol": 3.3}], "agreement": {"margin": 0.05, "all methods": {"on_each_member's_sign": {"agree": 5, "disagree": 0}, "on_each_pair's_order": {"agree": 5, "disagree": 3, "too_close_to_tell": 2}}, "RPBE against r²SCAN+rVV10": {"on_each_member's_sign": {"agree": 5, "disagree": 0}, "on_each_pair's_order": {"agree": 6, "disagree": 3, "too_close_to_tell": 1}, "mean_difference": 0.468, "mean_absolute_difference_as_percent_of_the_mean_size": 22.8, "mean_absolute_difference_in_changes_between_members_as_percent_of_their_mean_size": 96.9}, "PBEsol against r²SCAN+rVV10": {"on_each_member's_sign": {"agree": 5, "disagree": 0}, "on_each_pair's_order": {"agree": 7, "disagree": 2, "too_close_to_tell": 1}, "mean_difference": 1.07, "mean_absolute_difference_as_percent_of_the_mean_size": 51.9, "mean_absolute_difference_in_changes_between_members_as_percent_of_their_mean_size": 125.8}}}, {"quantity": "energy per atom over the bulk metal, in eV", "methods_and_checks": ["Slab DFT in our DFT code, on the lowest flat and heaped clusters that a search with learned potentials and DFT found. Each semilocal method relaxed those, and any hybrid's or VASP's values are single points. A positive binding is a gain. One that breaks or much stretches a bond of the slab counts as reacted, and is used only where no other was found, or where most clusters react. A cluster is heaped if an atom sits on top of others, or stands over 1.2 Å above one and clearly further from the slab, so an upright one counts. Any other is called flat, and can be tilted, puckered or even three-dimensional. Either may be a saddle. This method missed our own marks against measurements. In r²SCAN+rVV10, dimers' binding on metals had a median error of 47% (0.09 eV; always guessing the measured median gives 34%), too strong in 6 of 14, with the right sign in 10 of 11 changes over 0.1 eV. Lone atoms' binding, nearly all on metals, had a median error of 26% (0.53 eV; always guessing the measured median gives 15%), too strong in 21 of 26, with the right sign in 48 of 62 changes over 0.1 eV. Whether the flat cluster of six is the lower gave the observed wetting in 50 of 59 pairs, and wrongly said 'wets' in 9 and 'does not wet' in 0, while guessing that metals alone are wetted gets 50. No nitride, silica or passivated face was among these. The search can miss a form's lowest cluster, and the slab, its mesh or a sheet's cell can be too small. A search of twice the effort from another seed, on 25 random pairs whose surface mostly stays intact, ended over 0.1 eV lower for 8 of 129 structures and as much higher for 1 (by at most 1.2 eV, or 11% of that one's binding against free atoms). It found 6 forms that the first hadn't, and missed 3. With a denser mesh (and a metal one layer thicker) or a wider sheet, the binding per atom of 12 clusters of four against free atoms moved by at most 0.09 eV (2%). Heaped less flat moved by at most 0.11 eV (10% of its mean size), but for one case whose new search missed the lowest heap, by 2.0 eV."], "members": [{"member": "2 atoms", "r²SCAN+rVV10": 2.98, "RPBE": 2.77, "PBEsol": 3.0}, {"member": "3 atoms", "r²SCAN+rVV10": 2.76, "RPBE": 2.52, "PBEsol": 2.69}, {"member": "4 atoms", "note": "A reacted structure lies 0.9 eV lower in r²SCAN+rVV10. Its own record lists doubts.", "r²SCAN+rVV10": 2.52, "RPBE": 2.34, "PBEsol": 2.51}, {"member": "5 atoms", "note": "A reacted structure lies 1.3 eV lower in r²SCAN+rVV10. Its own record lists doubts.", "r²SCAN+rVV10": 2.46, "RPBE": 2.21, "PBEsol": 2.42}, {"member": "6 atoms", "note": "A reacted structure lies 0.4 eV lower in r²SCAN+rVV10. Its own record lists doubts.", "r²SCAN+rVV10": 2.33, "RPBE": 2.11, "PBEsol": 2.28}], "agreement": {"margin": 0.04, "all methods": {"on_each_member's_sign": {"agree": 5, "disagree": 0}, "on_each_pair's_order": {"agree": 10, "disagree": 0}}, "RPBE against r²SCAN+rVV10": {"on_each_member's_sign": {"agree": 5, "disagree": 0}, "on_each_pair's_order": {"agree": 10, "disagree": 0}, "mean_difference": -0.22, "mean_absolute_difference_as_percent_of_the_mean_size": 8.4, "mean_absolute_difference_in_changes_between_members_as_percent_of_their_mean_size": 10.6}, "PBEsol against r²SCAN+rVV10": {"on_each_member's_sign": {"agree": 5, "disagree": 0}, "on_each_pair's_order": {"agree": 10, "disagree": 0}, "mean_difference": -0.03, "mean_absolute_difference_as_percent_of_the_mean_size": 1.5, "mean_absolute_difference_in_changes_between_members_as_percent_of_their_mean_size": 13.7}}}, {"quantity": "heaped less flat, for the whole cluster (positive if flat is lower), in eV", "methods_and_checks": ["Slab DFT in our DFT code, on the lowest flat and heaped clusters that a search with learned potentials and DFT found. Each semilocal method relaxed those, and any hybrid's or VASP's values are single points. A positive binding is a gain. One that breaks or much stretches a bond of the slab counts as reacted, and is used only where no other was found, or where most clusters react. A cluster is heaped if an atom sits on top of others, or stands over 1.2 Å above one and clearly further from the slab, so an upright one counts. Any other is called flat, and can be tilted, puckered or even three-dimensional. Either may be a saddle. This method missed our own marks against measurements. In r²SCAN+rVV10, dimers' binding on metals had a median error of 47% (0.09 eV; always guessing the measured median gives 34%), too strong in 6 of 14, with the right sign in 10 of 11 changes over 0.1 eV. Lone atoms' binding, nearly all on metals, had a median error of 26% (0.53 eV; always guessing the measured median gives 15%), too strong in 21 of 26, with the right sign in 48 of 62 changes over 0.1 eV. Whether the flat cluster of six is the lower gave the observed wetting in 50 of 59 pairs, and wrongly said 'wets' in 9 and 'does not wet' in 0, while guessing that metals alone are wetted gets 50. No nitride, silica or passivated face was among these. The search can miss a form's lowest cluster, and the slab, its mesh or a sheet's cell can be too small. A search of twice the effort from another seed, on 25 random pairs whose surface mostly stays intact, ended over 0.1 eV lower for 8 of 129 structures and as much higher for 1 (by at most 1.2 eV, or 11% of that one's binding against free atoms). It found 6 forms that the first hadn't, and missed 3. With a denser mesh (and a metal one layer thicker) or a wider sheet, the binding per atom of 12 clusters of four against free atoms moved by at most 0.09 eV (2%). Heaped less flat moved by at most 0.11 eV (10% of its mean size), but for one case whose new search missed the lowest heap, by 2.0 eV."], "members": [{"member": "4 atoms", "note": "A reacted structure lies 0.9 eV lower in r²SCAN+rVV10. Its own record lists doubts.", "r²SCAN+rVV10": 0.93, "RPBE": 0.47, "PBEsol": 0.83}, {"member": "5 atoms", "note": "A reacted structure lies 1.3 eV lower in r²SCAN+rVV10. Its own record lists doubts.", "r²SCAN+rVV10": -0.53, "RPBE": -0.95, "PBEsol": -0.56}, {"member": "6 atoms", "note": "A reacted structure lies 0.4 eV lower in r²SCAN+rVV10. Its own record lists doubts.", "r²SCAN+rVV10": -0.1, "RPBE": -0.24, "PBEsol": -0.06}], "agreement": {"margin": 0.05, "all methods": {"on_each_member's_sign": {"agree": 3, "disagree": 0}, "on_each_pair's_order": {"agree": 3, "disagree": 0}}, "RPBE against r²SCAN+rVV10": {"on_each_member's_sign": {"agree": 3, "disagree": 0}, "on_each_pair's_order": {"agree": 3, "disagree": 0}, "mean_difference": -0.34, "mean_absolute_difference_as_percent_of_the_mean_size": 65.4, "mean_absolute_difference_in_changes_between_members_as_percent_of_their_mean_size": 21.9}, "PBEsol against r²SCAN+rVV10": {"on_each_member's_sign": {"agree": 3, "disagree": 0}, "on_each_pair's_order": {"agree": 3, "disagree": 0}, "mean_difference": -0.03, "mean_absolute_difference_as_percent_of_the_mean_size": 10.9, "mean_absolute_difference_in_changes_between_members_as_percent_of_their_mean_size": 9.6}}}]}